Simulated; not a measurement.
{"film": "amorphous In–Zn oxide (In:Zn = 1:5)", "defect": "one H in an oxygen vacancy", "series": "Single H atoms in oxygen vacancies in amorphous In–Zn oxide (In:Zn = 1:5), from site to site", "method": "Plane-wave PAW DFT in our DFT code, at the one k-point (¼, ¼, ¼) and at the film's own fixed lattice. r²SCAN found the structures, with the middle of a smooth cutoff at 330 eV in the searches and then at 540 eV. HSE06, DD-PBE0 and HISS are single points at those structures, at 510 eV. DD-PBE0 has 1/ε∞ = 0.253 of exact exchange, by the film's calculated ε∞, and HISS is a double range-separated hybrid. An even number of electrons was relaxed without spin, and then tested for a lower magnetic state in r²SCAN, but in the hybrids only at saddles with a narrow gap. \"HSE06, relaxed\" is no single point, but has each structure converged again in HSE06. At each charge DFT relaxed starting structures about the site, and for a full shell that stayed there a learned potential proposed more. The lowest form at the site was taken, which needn't be the lowest in the cell. Where hops were searched, it then settled, step by step, into any lower minimum that it reaches with its electrons kept, either over less than 0.2 eV or, if that minimum is no hop away, by a way no higher than its lowest hop. Values are for the settled form unless they say otherwise. Only forms with the H on metal were searched, and a hydroxyl beside trapped electrons may lie lower. Further electrons count as the defect's if a metal within 4.2 Å of the H has a good share of them, so their trap may be a new bond beside it. Some starts at −1 moved metals or an O by 1 to 3 Å to make room for one, and how fast such a form arises is unknown. The learned potential followed up only the first round of those starts, and only where that gave a new or lower form. A hop moves an O or H by over 1.5 Å to another site, or changes what an H is bonded to. It keeps any trapped electrons at every minimum and saddle on its way, and in r²SCAN has a barrier back of at least 0.15 eV. Its barrier is r²SCAN's highest saddle over the start, with no zero-point energy or correction for images. Where it has several, those within 0.1 eV of that one were tested too, and some lower ones, as where its prefactor is large. Its rate adds the waiting time over any of them that lengthens the wait by a quarter or more in some method. An untested one may still be the slowest. A rate is along that one way, and counts no time in any minimum but the start. A hop's end may fall further. A single hop may be undone, so these aren't the activation energies of diffusion. Climbing-image nudged elastic bands (NEBs) ran towards the likeliest neighbouring minima. A saddle was sought at each hump, and any that converged was relaxed down both sides, until saddles, or NEBs with no hump, joined the two ends, or a few rounds had run. The lowest hops found are given, with each sort of end in turn. Rates are from harmonic transition-state theory with quantum modes and no thermal expansion, times Skodje and Truhlar's tunnelling factor for a parabolic barrier. A prefactor is one saddle's rate divided by exp(−barrier/kT), so it includes the zero-point energy, which the barrier leaves out. Every method's rate has r²SCAN's prefactor, in which any other mode within 15 cm⁻¹ of zero counts as 15. The modes are the whole cell's, at the lower cutoff. Structures and charges are r²SCAN's. In, Ga and Zn count as bonded to O within 2.65, 2.35 and 2.5 Å, and to H within 2.45, 2.2 and 2.25. A bond to O is broken or made if it passes that by 0.15 Å on both sides. Coordinates are in Å from the O, the vacant site, the H or the middle of two H.", "film's_making": "The film is modelled by 6 cubic, periodic and stoichiometric cells of 150 atoms, with no surface and no hydrogen of their own. A learned potential cooled each from a melt, at 30 K/ps from 1,900 to 700 K, at no pressure. Most compositions were cooled more slowly, but those like this one then tend to crystallise. 2 more of this film's cells were dropped for beginning to crystallise. r²SCAN relaxed the cells to zero pressure, though a cube keeps a shear stress of about 1 GPa, and aged them: it put a vacancy (neutral, and +2) or a proton at each O, or a hydride beside each metal atom, relaxed, undid that and relaxed again, and kept any form that was over 0.04 eV lower with no O–O or metal–metal bond. A wider search can still find lower ones. A sputtered or ALD film isn't made so, and its structure may differ.", "known_errors": "At 34 sites r²SCAN's search was repeated with twice the effort and another seed. Of their 50 lowest barriers, 37 stayed within 0.05 eV. The rest moved by a median of 24%, and three several-fold, mostly as the defect began in another form. At the full cutoff and with opposite finite differences, 12 hops' r²SCAN prefactors moved by 0.08 of a decade (root mean square; 20%), but the harmonic approximation itself wasn't tested. Converged again in cells eight times as large, in r²SCAN at the lower cutoff, 61 barriers moved by 0.10 eV (root mean square; 12% of their mean), and most where the defect rearranges the film widely. Nine more had saddles whose filled level lay over r²SCAN's conduction edge or within 0.3 eV of it, and at least four of those ionised. Even with their electrons kept at the defect, the nine fell by 25% on average (17% in HSE06 at those structures), and two by over 75%. At the same structures, 31 r²SCAN barriers differed in VASP by 0.05 eV (root mean square; 6%). Against the RPA at the same structures, 36 barriers of defects with H were on average 12% lower in r²SCAN, and 7 to 8% in HSE06 and DD-PBE0, while HISS's scattered by 12%. For 24 of bare vacancies, the root mean square difference was 5% in HSE06 and DD-PBE0, 10% in r²SCAN and 14% in HISS.", "lab_check": "We found no measured barrier or rate that is known to be this defect's, so these values are unchecked. Models of films' anneals and transistors' drift that were built on like calculations have missed their tests against measurements.", "cell": {"atoms": "In12 Zn60 O78", "side_Å": 12.22, "film's_density_g/cm³": 5.92}, "site": "cell 6, site 72 (In2Zn), an O that was chosen at random, apart from its cell's others", "charges": [{"charge": "+1", "start": {"vacant_O_site_in_the_perfect_film": {"its_metals_(and_how_many_O_each_has)": "Zn at 1.94 Å (4 O), In at 2.09 Å (6 O), In at 2.25 Å (6 O)", "Bader_charge_e": -1.28, "electron's_potential_energy_over_the_mean_at_O_eV": 0.43}, "hydrogen_is": "H on metal", "hydrogen": [{"nearest_O_Å": 2.667, "its_metals": "Zn at 1.74 Å (3 O), In at 2.00 Å (5 O)", "Bader_charge_e": -0.46}]}, "search": "36 relaxations at neighbouring places, 21 NEBs and 24 saddles", "ionising": "It can give electrons to the conduction band, as it becomes a hydroxyl. In r²SCAN the lowest such way found has its top 1.52 eV over the start. That is only an upper bound, and has no rate, since the band lies well over its true edge at this k-point.", "hops": [{"hop": "from H on metal to a hydroxyl", "saddles_on_the_way": 1, "H_moves_Å": [2.47], "film's_change": {"furthest_move": "Zn by 1.06 Å", "move_over_0.5_Å": "2 Zn, 1 In and 1 O", "bonds_broken": "2 In–O and 2 Zn–O", "bonds_made": "3 Zn–O"}, "saddle": {"its_unstable_mode_moves_most": "H", "hydrogen": [{"nearest_O_Å": 1.452, "its_metals": "Zn at 1.85 Å (3 O), Zn at 2.20 Å (4 O), In at 2.23 Å (5 O)", "Bader_charge_e": -0.1}], "atoms_within_3.5_Å_of_the_moving_H_xyz": "H 0.00 0.00 0.00; O -0.54 -1.14 0.72; Zn -0.82 1.66 -0.05; Zn 0.23 -2.04 -0.80; In 2.21 0.20 -0.24; Zn 0.31 -0.26 2.26; O -0.71 1.42 1.97; O -1.33 -1.21 -1.91; O 1.44 -1.21 -2.11; O 2.24 -0.15 1.91; Zn -2.82 -0.37 -0.98; In -0.05 -0.04 -3.11; O -2.81 1.50 -0.49; Zn -2.11 -2.37 0.77", "imaginary_wavenumber_cm⁻¹": 1300}, "end": {"hydrogen_is": "a hydroxyl", "hydrogen": [{"nearest_O_Å": 1.028, "next_O_Å": 1.51, "between_those_O_Å": 2.5, "nearest_O's_metals": "Zn at 1.98 Å (4 O), Zn at 2.01 Å (4 O), Zn at 2.02 Å (4 O)", "Bader_charge_e": 0.61}], "trapped_electrons": {"of_the_highest_filled_level": "In with 3 O has 25% (and gains 0.89 e), Zn with 3 O has 10% (and gains 0.18 e)", "closest_of_those_metals": "In–Zn at 3.04 Å, against 3.62 in the perfect film"}}, "end_over_the_start_eV": {"r²SCAN": -0.38, "HSE06": -0.55, "DD-PBE0": -0.54, "HISS": -0.4, "HSE06, relaxed": -0.55}, "barrier_eV": {"r²SCAN": 1.25, "HSE06": 1.28, "DD-PBE0": 1.3, "HISS": 1.55, "HSE06, relaxed": 1.27}, "barrier's_range_across_methods": {"eV": 0.3, "percent_of_their_mean": 22}, "zero-point_change_eV": -0.07, "rates": {"100 °C": {"prefactor_THz": 1000.0, "log10_of_the_rate_per_second": {"r²SCAN": -1.9, "HSE06": -2.3, "DD-PBE0": -2.6, "HISS": -5.9, "HSE06, relaxed": -2.1}, "range_in_decades": 4.0, "H's_rate_over_D's": 3.7}, "250 °C": {"prefactor_THz": 350.0, "log10_of_the_rate_per_second": {"r²SCAN": 2.5, "HSE06": 2.2, "DD-PBE0": 2.0, "HISS": -0.4, "HSE06, relaxed": 2.3}, "range_in_decades": 2.9, "H's_rate_over_D's": 2.1}, "400 °C": {"prefactor_THz": 240.0, "log10_of_the_rate_per_second": {"r²SCAN": 5.0, "HSE06": 4.8, "DD-PBE0": 4.6, "HISS": 2.8, "HSE06, relaxed": 4.9}, "range_in_decades": 2.2, "H's_rate_over_D's": 1.7}}}, {"hop": "H moves among the metals", "saddles_on_the_way": 2, "H_moves_Å": [3.44], "film's_change": {"furthest_move": "O by 1.59 Å", "move_over_0.5_Å": "6 O and 4 Zn", "bonds_broken": "2 In–O and 5 Zn–O", "bonds_made": "2 In–O and 5 Zn–O"}, "saddle": {"its_unstable_mode_moves_most": "O", "hydrogen": [{"nearest_O_Å": 2.428, "its_metals": "In at 1.92 Å (4 O), In at 2.00 Å (5 O)", "Bader_charge_e": -0.44}], "moving_O's_metals": "Zn at 1.90 Å (4 O), Zn at 2.00 Å (4 O), In at 2.08 Å (5 O)", "atoms_within_3.5_Å_of_the_moving_O_xyz": "O 0.00 0.00 0.00; Zn -0.99 1.62 0.06; Zn 1.81 -0.03 -0.85; In -0.18 -2.06 -0.19; H -1.72 -0.33 -1.93; O 1.58 -1.94 -1.37; O 1.30 0.86 -2.51; O -0.43 -2.22 1.95; O -0.95 2.23 1.93; O 0.10 3.10 -0.83; O 3.21 0.07 0.39; Zn 2.53 1.13 1.73; In -0.61 0.54 -3.23", "imaginary_wavenumber_cm⁻¹": 33}, "end": {"hydrogen_is": "H on metal", "hydrogen": [{"nearest_O_Å": 2.433, "its_metals": "Zn at 1.72 Å (4 O), In at 2.08 Å (5 O)", "Bader_charge_e": -0.46}]}, "end_over_the_start_eV": {"r²SCAN": 0.77, "HSE06": 0.79, "DD-PBE0": 0.79, "HISS": 0.75, "HSE06, relaxed": 0.77}, "barrier_eV": {"r²SCAN": 1.31, "HSE06": 1.29, "DD-PBE0": 1.3, "HISS": 1.26, "HSE06, relaxed": 1.29}, "barrier's_range_across_methods": {"eV": 0.05, "percent_of_their_mean": 4}, "zero-point_change_eV": 0.05, "rates": {"100 °C": {"prefactor_THz": 1.7, "log10_of_the_rate_per_second": {"r²SCAN": -5.4, "HSE06": -5.3, "DD-PBE0": -5.3, "HISS": -4.8, "HSE06, relaxed": -5.2}, "range_in_decades": 0.6, "H's_rate_over_D's": 0.9}, "250 °C": {"prefactor_THz": 2.2, "log10_of_the_rate_per_second": {"r²SCAN": -0.2, "HSE06": -0.1, "DD-PBE0": -0.1, "HISS": 0.2, "HSE06, relaxed": -0.1}, "range_in_decades": 0.4, "H's_rate_over_D's": 1.0}, "400 °C": {"prefactor_THz": 2.5, "log10_of_the_rate_per_second": {"r²SCAN": 2.6, "HSE06": 2.7, "DD-PBE0": 2.7, "HISS": 3.0, "HSE06, relaxed": 2.7}, "range_in_decades": 0.3, "H's_rate_over_D's": 1.0}}}, {"hop": "from H on metal to a hydroxyl", "saddles_on_the_way": 1, "H_moves_Å": [2.91], "film's_change": {"furthest_move": "In by 0.42 Å", "bonds_broken": "1 In–O"}, "saddle": {"its_unstable_mode_moves_most": "H", "hydrogen": [{"nearest_O_Å": 1.54, "its_metals": "In at 1.83 Å (4 O), Zn at 2.24 Å (4 O)", "Bader_charge_e": -0.09}], "atoms_within_3.5_Å_of_the_moving_H_xyz": "H 0.00 0.00 0.00; O 1.17 0.89 0.45; In 0.32 -1.80 -0.17; Zn -0.23 2.22 0.23; Zn 2.69 0.21 -0.76; O 0.27 -1.88 2.08; O 2.14 -1.60 -1.26; Zn -2.99 0.31 0.16; O -2.32 2.07 -0.02; O 2.06 1.19 -2.37; O -2.67 -0.23 2.03; Zn -1.71 -1.96 2.25; O -0.47 2.69 2.13; Zn 2.77 1.42 1.57", "imaginary_wavenumber_cm⁻¹": 1188}, "end": {"hydrogen_is": "a hydroxyl", "hydrogen": [{"nearest_O_Å": 0.972, "next_O_Å": 2.14, "between_those_O_Å": 3.07, "nearest_O's_metals": "Zn at 2.03 Å (4 O), Zn at 2.13 Å (4 O), Zn at 2.21 Å (4 O)", "Bader_charge_e": 0.56}], "trapped_electrons": {"of_the_highest_filled_level": "In with 4 O has 23% (and gains 0.75 e), Zn with 3 O has 12% (and gains 0.24 e)", "closest_of_those_metals": "In–Zn at 3.26 Å, against 3.62 in the perfect film"}}, "end_over_the_start_eV": {"r²SCAN": -0.13, "HSE06": -0.26, "DD-PBE0": -0.24, "HISS": -0.11, "HSE06, relaxed": -0.25}, "barrier_eV": {"r²SCAN": 1.5, "HSE06": 1.54, "DD-PBE0": 1.56, "HISS": 1.67, "HSE06, relaxed": 1.54}, "barrier's_range_across_methods": {"eV": 0.17, "percent_of_their_mean": 11}, "zero-point_change_eV": -0.03, "rates": {"100 °C": {"prefactor_THz": 86.0, "log10_of_the_rate_per_second": {"r²SCAN": -6.4, "HSE06": -6.9, "DD-PBE0": -7.1, "HISS": -8.6, "HSE06, relaxed": -6.9}, "range_in_decades": 2.3, "H's_rate_over_D's": 2.9}, "250 °C": {"prefactor_THz": 43.0, "log10_of_the_rate_per_second": {"r²SCAN": -0.9, "HSE06": -1.2, "DD-PBE0": -1.4, "HISS": -2.5, "HSE06, relaxed": -1.2}, "range_in_decades": 1.6, "H's_rate_over_D's": 1.9}, "400 °C": {"prefactor_THz": 34.0, "log10_of_the_rate_per_second": {"r²SCAN": 2.3, "HSE06": 2.0, "DD-PBE0": 1.9, "HISS": 1.0, "HSE06, relaxed": 2.0}, "range_in_decades": 1.3, "H's_rate_over_D's": 1.6}}}]}], "note_on_the_runs": "A run of rough relaxations has up to four, with the time of all and the steps of the longest.", "run_times": ["rough r²SCAN relaxations of a search, in our DFT code, 9 runs (150 atoms): 199 to 323 s each on 8 vCPUs (AMD EPYC).", "rough r²SCAN bands, with their saddles and descents, in our DFT code, 21 runs (150 atoms): 199 to 1,624 s each on 8 vCPUs (AMD EPYC, Intel Xeon).", "r²SCAN saddle search and single point, in our DFT code, 4 runs (150 atoms): 145 to 370 s each on 8 vCPUs (AMD EPYC, Intel Xeon).", "single points in HSE06, DD-PBE0, HISS, with the search for lower states, in our DFT code, 6 runs (150 atoms): 449 to 1,871 s each on 16 vCPUs (AMD EPYC, Intel Xeon).", "HSE06 saddle search and single point, in our DFT code, 3 runs (150 atoms): 1,150 to 5,087 s each on 16 vCPUs (Intel Xeon).", "r²SCAN relaxation and single point, in our DFT code, 3 runs (150 atoms): 149 to 195 s each on 8 vCPUs (AMD EPYC, Intel Xeon).", "HSE06 relaxation and single point, in our DFT code, 3 runs (150 atoms): 270 to 2,270 s each on 16 vCPUs (AMD EPYC, Intel Xeon).", "the whole cell's rough r²SCAN force constants, by finite differences, in our DFT code, 4 runs (150 atoms): 7,265 to 19,128 s each on 4 vCPUs (AMD EPYC, Intel Xeon)."]}